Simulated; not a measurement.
{"formula": "La7Mg3Rh2", "space_group": "Cm", "property": "Bader charges", "method": {"name": "r²SCAN, with Bader's analysis of the density", "program": "our DFT code", "known_error": "In our tests on over 100 crystals, our DFT code's and VASP's mean charges of an element differed by 0.01 e in the median, and by about 0.3 e at most, in perchlorates, where our DFT code's match a calculation with all the electrons."}, "notes": ["Sites are numbered by element in the order of the structure's list, and are given only where an element's atoms differ by 0.05 e or more.", "A Bader charge is not an oxidation state: in a salt it's usually smaller, and in an alloy it also counts how the atoms share the space.", "Our own script averages the atoms' charges, and gives any maximum of the density on a bond between two like atoms of a non-metal or metalloid to those atoms.", "Electrons between the atoms, as in an electride, count as an atom's unless the density has a maximum there."], "structure": {"cell": {"a": 17.402, "b": 10.07, "c": 10.079, "beta": 125.22}, "sites": [["La", "2a", 0, 0, 0], ["La", "2a", 0.0032, 0, 0.384], ["La", "2a", 0.1547, 0, 0.842], ["La", "2a", 0.424, 0, 0.6081], ["La", "2a", 0.5406, 0, 0.2494], ["La", "2a", 0.7697, 0, 0.9422], ["La", "4b", 0.0979, 0.3119, 0.9725], ["La", "4b", 0.1942, 0.1915, 0.3888], ["La", "4b", 0.3437, 0.1924, 0.8488], ["La", "4b", 0.35, 0.188, 0.2337], ["Mg", "2a", 0.767, 0, 0.6145], ["Mg", "2a", 0.7701, 0, 0.3024], ["Mg", "4b", 0.0975, 0.3115, 0.6023], ["Mg", "4b", 0.4263, 0.3438, 0.6144], ["Rh", "2a", 0.211, 0, 0.6165], ["Rh", "2a", 0.2082, 0, 0.1751], ["Rh", "4b", 0.4893, 0.2781, 0.1741]], "relaxed_in": "r²SCAN", "starting_structure": "a guess, made by putting other elements into another crystal's structure, and relaxing or resizing it with learned potentials"}, "values": {"mean_charges_e": {"La": 0.72, "Mg": -0.4, "Rh": -1.94}, "charges_of_unlike_sites_e": {"La1": 0.96, "La2": 1.02, "La3": 0.83, "La4": 0.41, "La5": 0.86, "La6": 0.33, "La7": 0.37, "La8": 0.99, "La9": 0.87, "La10": 0.64, "Mg1": -0.59, "Mg2": -0.5, "Mg3": -0.04, "Mg4": -0.6}, "mean_basin_volumes_Å3": {"La": 30.6, "Mg": 28.2, "Rh": 30.9}}, "ground_state": {"method": "r²SCAN", "program": "our DFT code", "energy_above_hull_meV_per_atom": 8, "magnetic_order": "none"}, "run_times": {"this_property": ["Our DFT code, r²SCAN single point with Bader charges (24 atoms, 5×5×5 k-mesh): 89 s on 16 vCPUs (AMD EPYC)."]}}